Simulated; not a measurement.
{"material": "P4/mmm TaRu(111) on P-3m1 Rb₂PtC₂(10-10)", "family": "metals on semiconductors and insulators", "design": {"substrate": "Rb2PtC2", "film": "TaRu", "fit": 1}, "method": "One abrupt interface between two stoichiometric slabs in vacuum, at 0 K, with the film strained to the substrate. Indices are on the axes of each space group's standard setting. Each crystal was relaxed beforehand in r²SCAN+rVV10 in VASP. The learned potential PET-MAD ranked its faces and endings, and with D3 chose the arrangement, and but for magnetic metals and some other magnets set the film's thinning and inner displacements and each slab's far face, which DFT holds as they are. r²SCAN+rVV10 in our DFT code (PAW, 480 eV, dipole correction) relaxed up to 6 Å on each side of the interface, and the same atoms of each slab alone, for up to three pairs of endings. The values are those of the pair with the highest work of separation less the cost of its two cuts, which is the potential's less what the bare slabs gain in DFT. Band edges are those of the unstrained bulk crystals in HSE06, plus any spin–orbit shift from r²SCAN in VASP, lined up by the atoms' potentials in each slab's middle, and followed to the interface along any field there.", "check_against_measurements": {"summary": "The barriers were compared with published measurements on 249 pairs, whatever face was measured and with a pair's two barriers related by its measured gap, and were 0.45 eV off for electrons and 0.53 for holes (root mean square), with the largest misses on wide gaps. Their differences between two substrates under one metal beat predicting none, though for electrons only narrowly without the gaps of over 5 eV, but those between two metals on one substrate didn't: they were 0.44 eV off against 0.38, though 70% of those measured at 0.2 eV or more had the right sign. The works were compared with those of 62 pairs, mostly from liquid drops on ceramics or glass and then raised by 28% (the median by which the solid metals' calculated surface energies exceed their liquids' measured surface tensions), and were 0.76 J/m² too high on average, most of all on nitrides, SiC and diamond, and their differences were worse than predicting none (1.04 against 0.54 J/m²). The dipole is unchecked. Where two metals' barriers were calculated to differ by 0.65 eV or more, the measured difference was typically a third of that, so a ranking of metals is the calculation's, and may not hold in real contacts. The 25 electron barriers that were calculated at 0.6 eV or less, with 1.5 eV or more for holes, were 0.5 eV too low on average. About a fifth of the library was added after this comparison: most of its magnets, ordered alloys and semimetals, every crystal of over 24 atoms, and those with Pr, Nd or a noble gas. Eleven electron barriers with those metals, seven of them Cr's, were then 0.77 eV off, or 0.43 without Cr on BN, which was 2.2 eV too low. Three more were stopped unfinished.", "properties": {"electron barrier": {"bar": "missed, with an error in a change of substrate of 0.63 eV, against a bar of 0.40 and 1.31 for predicting no change", "least_change_taken_as_resolved": "0.65 eV"}, "hole barrier": {"bar": "missed, with an error in a change of substrate of 0.80 eV, against a bar of 0.40 and 1.71 for predicting no change", "least_change_taken_as_resolved": "0.8 eV"}}, "failed": {"a barrier's change between two metals on one substrate": "an error of 0.44 eV, against a bar of 0.40 and 0.38 for predicting no change", "work of separation": "an error in a change of 1.04 J/m², against a bar of 0.45 and 0.54 for predicting no change"}}, "known_limit": "Against measurements of liquid metals on crystals with a gap, this method's works of separation did worse than predicting no change. They are those of ideal, clean faces, and can be many times the measured ones, above all on diamond, SiC and nitrides.", "warnings": ["Nothing tests how far the two crystals would react in time, or whether this interface could be grown. Other faces, endings or oxygen contents can give very different values."], "caution": "Some of these results are doubtful; see the notes after them.", "substrate": {"formula": "Rb2PtC2", "space_group": "P-3m1", "lattice_lengths_A": [5.352, 5.352, 5.191], "face": "(10-10)", "cells_in_the_ending": 1, "outer_planes_before_relaxing": "Rb, PtC₂ at 1.5 Å", "on_the_relaxed_bare_face": "each element's outermost atom lies at a depth of 0.0 Å for Rb, 1.4 Å for C and 1.4 Å for Pt", "hse06_gap_eV": 1.49, "r2scan_rvv10_gap_without_spin_orbit_coupling_eV": 1.19, "spin_orbit_coupling_included": true, "bare_ionisation_energy_eV": 1.96, "bare_electron_affinity_eV": 0.48}, "film": {"formula": "TaRu", "space_group": "P4/mmm", "lattice_lengths_A": [3.042, 3.042, 3.378], "face": "(111)", "cells_in_the_ending": 1, "outer_planes_before_relaxing": "Ta, Ru at 0.9 Å, Ta at 1.8 Å, Ru at 2.7 Å", "on_the_relaxed_bare_face": "each element's outermost atom lies at a depth of 0.0 Å for Ta and 0.7 Å for Ru", "note": "The lattice lengths are the unstrained crystal's, and the bare levels the strained film's.", "bare_work_function_eV": 3.27}, "fit": "5 cells of TaRu(111) on 3 of Rb₂PtC₂(10-10), with [1-21] along [1-213], in 83.3 Å² and 145 atoms; the film is strained by −0.1% and −3.2% in the plane and +2.1% along its normal", "values": {"electron_barrier_eV": -0.07, "hole_barrier_eV": 1.56, "work_of_separation_J_per_m2": 1.41, "shortest_distance_across_A": 1.99, "interface_dipole_eV": 2.86}, "standard_errors": {"electron_barrier_eV": 0.2, "hole_barrier_eV": 0.2, "interface_dipole_eV": 0.2}, "definitions": {"electron_barrier_eV": "The substrate's conduction edge less the Fermi level.", "hole_barrier_eV": "The Fermi level less the substrate's valence edge.", "work_of_separation_J_per_m2": "The energy to part the interface into two relaxed slabs, with the film still strained.", "shortest_distance_across_A": "The shortest distance between an atom of the substrate and one of the film.", "interface_dipole_eV": "How far joining raises the film's levels against the substrate's, from where a common vacuum level puts them.", "standard_errors": "Rough allowances for tied endings, a field in a slab, charge in r²SCAN's bands or a semimetal's gap on the k-mesh. They aren't statistical, and leave out the method's own error."}, "search": ["the learned potential PET-MAD, with D3's dispersion, relaxed 32 placings of 2 pairs of endings, and has a work of separation of 1.47 J/m² for this one", "Rb₂PtC₂ ends, before relaxing and in one cell of its face, in Rb, PtC₂ at 1.5 Å", "TaRu ends, before relaxing and in one cell of its face, in Ta, Ru at 0.9 Å, Ta at 1.8 Å, Ru at 2.7 Å"], "other_endings": ["in the same DFT with TaRu ending in Ru, Ta at 0.9 Å, Ru at 1.8 Å, Ta at 2.7 Å, which ranks 0.91 J/m² behind: electron barrier 1.36 eV, hole barrier 0.13 eV, dipole +2.78 eV and work of separation 0.51 J/m², with a bare work function of 4.62 eV for TaRu and Ru–Rb nearest across (its joined cell's furthest atom, of Ru, moved 0.47 Å; less sure, for a field in a slab)"], "bonding": "shortest distance across 1.99 Å (Ru–C, the film's atom first); contacts within 1.17 times their covalent radii and 0.7 Å of both atoms' shortest: Ru–C 1.2 per nm² at 1.99 Å, Ta–C 12.0 per nm² at 2.18–2.45 Å, Ta–Pt 9.6 per nm² at 2.65–2.85 Å, Ru–Pt 3.6 per nm² at 2.82–3.11 Å, Ru–Rb 2.4 per nm² at 3.74–3.87 Å", "structure": {"cell_A": [[5.191, 5.352, 0.0], [-10.381, 5.352, 0.0], [0.0, 0.0, 48.0]], "symbols": "Rb Pt C C Rb Rb Pt C C Rb Rb Pt C C Rb Rb Pt C C Rb Rb Pt C C Rb Rb Pt C C Rb Rb Pt C C Rb Rb Pt C C Rb Rb Pt C C Rb Rb Pt C C Rb Rb Pt C C Rb Rb Pt C C Rb Rb Pt C C Rb Rb Pt C C Rb Rb Pt C C Rb Ru Ta Ru Ta Ru Ta Ru Ta Ru Ta Ru Ta Ru Ta Ru Ta Ru Ta Ru Ta Ru Ta Ru Ta Ru Ta Ru Ta Ru Ta Ru Ta Ru Ta Ru Ta Ru Ta Ru Ta Ru Ta Ru Ta Ru Ta Ru Ta Ru Ta Ru Ta Ru Ta Ru Ta Ru Ta Ru Ta Ru Ta Ru Ta Ru Ta Ru Ta Ru Ta", "substrate_atoms": 75, "positions_from_the_learned_potential_A": [[-3.56, 8.03, 7.08], [-5.41, 5.34, 8.48], [-2.18, 5.35, 8.5], [-3.44, 5.35, 8.52], [-1.45, 8.03, 10.08], [-8.97, 5.35, 11.56], [-5.19, 8.03, 13.1], [-1.96, 8.03, 13.1], [-3.23, 8.03, 13.1], [-1.47, 5.35, 14.64], [-3.72, 8.03, 16.19], [-5.19, 5.35, 17.73], [-1.96, 5.35, 17.73], [-3.23, 5.35, 17.73], [-1.47, 8.03, 19.28], [-8.91, 5.35, 20.82], [-5.19, 8.03, 22.37], [-1.96, 8.03, 22.37], [-3.23, 8.03, 22.37], [-1.73, 5.33, 23.76], [-3.8, 9.59, 24.8], [-4.18, 4.76, 27.49], [-1.07, 4.98, 28.6], [-2.29, 5.0, 27.98], [-1.45, 7.6, 26.77], [1.63, 2.68, 7.08], [4.97, 5.34, 8.48], [-7.37, 5.35, 8.5], [-8.63, 5.35, 8.52], [-6.64, 8.03, 10.08], [1.41, 5.35, 11.56], [0.0, 2.68, 13.1], [-7.15, 8.03, 13.1], [1.96, 2.68, 13.1], [-6.66, 5.35, 14.64], [1.47, 2.68, 16.19], [0.0, 0.0, 17.73], [-7.15, 5.35, 17.73], [-8.42, 5.35, 17.73], [-6.66, 8.03, 19.28], [1.47, 5.35, 20.82], [0.0, 2.68, 22.37], [-7.15, 8.03, 22.37], [1.96, 2.68, 22.37], [-5.84, 5.42, 24.01], [2.16, 2.69, 25.71], [-9.3, 5.32, 27.88], [-6.08, 5.03, 27.1], [-7.34, 5.29, 27.01], [-5.2, 7.76, 27.18], [-3.56, 2.68, 7.08], [-0.22, 5.34, 8.48], [3.01, 5.35, 8.5], [1.75, 5.35, 8.52], [-1.45, 2.67, 10.08], [-3.78, 5.35, 11.56], [-5.19, 2.68, 13.1], [-1.96, 2.68, 13.1], [-3.23, 2.68, 13.1], [3.72, 5.35, 14.64], [-3.72, 2.68, 16.19], [0.0, 5.35, 17.73], [3.23, 5.35, 17.73], [1.96, 5.35, 17.73], [-1.47, 2.68, 19.28], [-3.72, 5.35, 20.82], [-5.19, 2.68, 22.37], [-1.96, 2.68, 22.37], [-3.23, 2.68, 22.37], [3.47, 5.35, 23.67], [-3.83, 2.26, 25.22], [1.41, 5.57, 27.81], [4.45, 5.29, 26.91], [3.15, 5.32, 26.99], [-0.96, 2.82, 26.54], [-3.49, 8.81, 40.92], [-6.95, 5.29, 40.36], [-1.07, 8.12, 39.28], [-3.5, 8.87, 38.49], [-6.96, 5.32, 37.57], [-1.09, 8.2, 36.58], [-3.51, 8.95, 35.7], [-7.0, 5.47, 34.77], [-1.13, 8.43, 33.82], [-3.57, 9.17, 32.88], [-7.01, 5.57, 32.03], [-1.09, 8.47, 30.98], [-3.5, 9.09, 30.23], [-3.62, 2.63, 29.25], [-1.42, 1.32, 40.92], [0.32, 3.15, 40.36], [-9.38, 5.98, 39.28], [-1.42, 1.38, 38.49], [0.31, 3.18, 37.57], [-9.39, 6.06, 36.58], [-1.44, 1.46, 35.7], [0.27, 3.33, 34.77], [-9.44, 6.2, 33.82], [-1.63, 1.6, 32.97], [0.31, 3.25, 32.16], [-9.42, 6.24, 30.81], [-1.45, 1.73, 30.37], [-6.91, 5.49, 29.21], [-4.53, 4.53, 40.92], [-2.8, 6.36, 40.36], [-2.11, 3.84, 39.28], [-4.53, 4.59, 38.49], [-2.81, 6.39, 37.57], [-2.12, 3.92, 36.58], [-4.55, 4.67, 35.7], [-2.84, 6.54, 34.77], [-2.13, 4.18, 33.79], [-4.58, 4.88, 32.98], [-2.91, 6.71, 32.13], [-1.89, 4.33, 31.01], [-4.57, 4.97, 30.42], [0.45, 3.56, 29.43], [-7.64, 7.74, 40.92], [-5.91, 9.57, 40.36], [-5.22, 7.05, 39.28], [-7.65, 7.8, 38.49], [-5.92, 9.6, 37.57], [-5.24, 7.13, 36.58], [-7.66, 7.88, 35.7], [-5.96, 9.75, 34.77], [-5.3, 7.38, 33.77], [-7.68, 8.01, 32.86], [4.39, 4.56, 31.98], [-5.29, 7.45, 30.9], [-7.63, 8.0, 30.26], [-2.8, 6.45, 29.42], [-0.38, 5.6, 40.92], [-3.84, 2.08, 40.36], [2.04, 4.91, 39.28], [-0.38, 5.66, 38.49], [-3.85, 2.1, 37.57], [2.03, 4.99, 36.58], [-0.4, 5.74, 35.7], [-3.88, 2.26, 34.77], [2.05, 4.99, 33.94], [-0.27, 5.98, 32.85], [-3.85, 2.63, 31.95], [1.83, 5.28, 31.08], [-0.18, 6.35, 29.96], [3.91, 4.9, 29.12]], "relaxed_positions_A": [[-3.56, 8.03, 7.08], [-5.41, 5.34, 8.48], [-2.18, 5.35, 8.5], [-3.44, 5.35, 8.52], [-1.45, 8.03, 10.08], [-8.97, 5.35, 11.56], [-5.19, 8.03, 13.1], [-1.96, 8.03, 13.1], [-3.23, 8.03, 13.1], [-1.47, 5.35, 14.64], [-3.72, 8.03, 16.19], [-5.19, 5.35, 17.73], [-1.96, 5.35, 17.73], [-3.23, 5.35, 17.73], [-1.47, 8.03, 19.28], [-8.91, 5.35, 20.82], [-5.19, 8.03, 22.37], [-1.96, 8.03, 22.37], [-3.23, 8.03, 22.37], [-1.54, 5.39, 23.8], [-3.75, 10.92, 24.15], [-3.96, 5.28, 27.53], [-1.08, 5.45, 28.9], [-2.23, 4.81, 28.51], [-1.1, 7.95, 26.8], [1.63, 2.68, 7.08], [4.97, 5.34, 8.48], [-7.37, 5.35, 8.5], [-8.63, 5.35, 8.52], [-6.64, 8.03, 10.08], [1.41, 5.35, 11.56], [0.0, 2.68, 13.1], [-7.15, 8.03, 13.1], [1.96, 2.68, 13.1], [-6.66, 5.35, 14.64], [1.47, 2.68, 16.19], [0.0, 0.0, 17.73], [-7.15, 5.35, 17.73], [-8.42, 5.35, 17.73], [-6.66, 8.03, 19.28], [1.47, 5.35, 20.82], [0.0, 2.68, 22.37], [-7.15, 8.03, 22.37], [1.96, 2.68, 22.37], [-5.64, 5.3, 23.96], [2.61, 2.95, 26.35], [-8.93, 5.22, 27.52], [-5.78, 5.55, 26.9], [-7.07, 5.53, 26.88], [-4.4, 7.98, 25.77], [-3.56, 2.68, 7.08], [-0.22, 5.34, 8.48], [3.01, 5.35, 8.5], [1.75, 5.35, 8.52], [-1.45, 2.67, 10.08], [-3.78, 5.35, 11.56], [-5.19, 2.68, 13.1], [-1.96, 2.68, 13.1], [-3.23, 2.68, 13.1], [3.72, 5.35, 14.64], [-3.72, 2.68, 16.19], [0.0, 5.35, 17.73], [3.23, 5.35, 17.73], [1.96, 5.35, 17.73], [-1.47, 2.68, 19.28], [-3.72, 5.35, 20.82], [-5.19, 2.68, 22.37], [-1.96, 2.68, 22.37], [-3.23, 2.68, 22.37], [3.2, 5.28, 23.77], [-3.45, 2.51, 25.32], [2.04, 6.05, 28.23], [4.77, 5.26, 26.85], [3.53, 5.61, 27.0], [-0.62, 3.0, 26.73], [-3.27, 9.18, 40.88], [-6.73, 5.66, 40.32], [-0.85, 8.49, 39.23], [-3.27, 9.24, 38.44], [-6.74, 5.68, 37.53], [-0.86, 8.57, 36.54], [-3.29, 9.32, 35.66], [-6.77, 5.84, 34.73], [-0.91, 8.8, 33.71], [-3.33, 9.57, 32.89], [-6.83, 6.01, 31.97], [-0.93, 8.93, 30.92], [-3.35, 9.59, 30.14], [-3.43, 3.13, 29.22], [-1.19, 1.68, 40.88], [0.54, 3.52, 40.32], [-9.15, 6.35, 39.23], [-1.2, 1.75, 38.44], [0.53, 3.54, 37.53], [-9.17, 6.43, 36.54], [-1.21, 1.83, 35.66], [0.49, 3.7, 34.73], [-9.26, 6.62, 33.73], [-1.45, 2.0, 32.88], [0.47, 3.69, 32.08], [-9.24, 6.66, 30.87], [-1.22, 2.01, 30.28], [-6.74, 5.98, 29.11], [-4.31, 4.9, 40.88], [-2.57, 6.73, 40.32], [-1.89, 4.21, 39.23], [-4.31, 4.96, 38.44], [-2.59, 6.75, 37.53], [-1.9, 4.29, 36.54], [-4.33, 5.04, 35.66], [-2.62, 6.91, 34.73], [-1.94, 4.56, 33.74], [-4.38, 5.32, 32.98], [-2.65, 7.15, 31.97], [-1.83, 4.71, 30.93], [-4.5, 5.47, 30.32], [0.53, 4.06, 29.5], [-7.42, 8.11, 40.88], [-5.69, 9.94, 40.32], [-5.0, 7.42, 39.23], [-7.43, 8.17, 38.44], [-5.7, 9.97, 37.53], [-5.02, 7.5, 36.54], [-7.44, 8.25, 35.66], [-5.74, 10.12, 34.73], [-5.08, 7.8, 33.68], [-7.5, 8.41, 32.86], [4.6, 4.92, 31.97], [-5.12, 7.87, 30.93], [-7.48, 8.43, 30.2], [-2.73, 7.0, 29.35], [-0.15, 5.97, 40.88], [-3.61, 2.45, 40.32], [2.26, 5.28, 39.23], [-0.16, 6.03, 38.44], [-3.62, 2.47, 37.53], [2.25, 5.36, 36.54], [-0.18, 6.11, 35.66], [-3.66, 2.63, 34.73], [2.24, 5.39, 33.9], [-0.1, 6.35, 32.75], [-3.7, 3.04, 31.85], [2.07, 5.69, 31.06], [-0.06, 6.8, 29.94], [4.41, 5.0, 29.13]], "largest_force_eV_per_A": 0.115}, "notes_on_the_results": {"warnings": ["The Fermi level has reached r²SCAN's own conduction band, whose carriers hold it back, so the barriers are less sure. The edges are read just behind the relaxed atoms.", "A negative barrier's size isn't reliable, since the edges were corrected after the charge had settled, and the k-mesh misses the band's extremum. It means that there is little or no barrier, and that the other is about the gap.", "The joined cell has rearranged, moving an atom of Rb in Rb₂PtC₂ by 3.6 Å, and another search could end elsewhere.", "The crystals have begun to react or mix, and the values include that. These atoms have lost at least half of their shortest bonds to their own crystal, and are bonded to the other: 1 Pt of Rb₂PtC₂ (from C to Ta)."]}, "run_times": ["structure search with the learned potential PET-MAD and D3 (145 atoms): 432 s on 16 vCPUs (AMD EPYC).", "r²SCAN+rVV10 potentials and edges of a bulk crystal in our DFT code (5 atoms): 4 s on 16 vCPUs (AMD EPYC).", "HSE06 band edges of a bulk crystal in our DFT code (5 atoms): 6 s on 16 vCPUs (AMD EPYC).", "r²SCAN+rVV10 relaxation of a slab in our DFT code, 7 runs (70 to 145 atoms): 94 to 1,321 s each on 16 vCPUs (AMD EPYC).", "r²SCAN+rVV10 single point of a slab in our DFT code, 2 runs (145 atoms): 220 to 901 s each on 60 vCPUs (AMD EPYC, Intel Xeon).", "r²SCAN+rVV10 single point of a slab in our DFT code, 3 runs (70 to 75 atoms): 125 to 178 s each on 16 vCPUs (AMD EPYC)."]}